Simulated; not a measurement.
{"reaction": "RuO4 + HOSiH2OSiH2OH → RuO3(OSiH2OSiH2OH)(OH)", "site": "HOSiH2OSiH2OH stands for a pair of neighbouring silanols. The surface is silica.", "what": "Addition across Ru=O. It breaks H–O, and makes Ru–O and H–O.", "about": "In area-selective deposition, unwanted growth often starts at a few sites or flaws of the surface that should stay bare. This is one first reaction at such a site, of a precursor, a fragment of one, an inhibitor, a co-reactant or a by-product. The second reactant is a small molecule that stands for one site of a surface, and its other groups only cap the bonds that would go on into the solid. It's free in the gas, so it lacks the solid's stiffness, crowding and neighbouring sites, and a cap that bends round and binds can set a value or a trend. Each molecule is taken as a monomer, though some dimerise, as many of Al's do. The entropies and rates are those of two free molecules, so they don't give a chance of sticking to a surface. The reaction was listed by rule, so the same pair may react faster in another way, and its molecules may never have been made. A complex may be held by a cap, and needn't be the lowest. Formulas show which atoms were joined at the start, and no multiple bonds.", "method": {"program": "PySCF 2.15.1, in Gaussian basis sets with density fitting. Elements beyond Kr have scalar-relativistic core potentials, and lighter ones no relativity.", "search": "The learned potential OrbMol-v2 searched each molecule's shapes, conformers and spins. It sought the path from random guesses with the bonds half made, and by drawing the free molecules together, and followed each saddle down on both sides. Isomers of one complex are taken to interconvert freely.", "structures": "The lowest few forms of each molecule and the lowest path's saddles were relaxed in ωB97X-D3(BJ), in def2-TZVP with def2-SVP on C and H. So were that path's intermediates, and the reactants' complex and the deepest one where the potential binds them by over 34 kJ/mol, in one whole spin. That functional also gave the harmonic vibrations (by finite differences), the dipoles, the Mayer bond orders and the Hirshfeld charges, whose free atoms are spherical, spin-restricted Hartree–Fock ones. A structure that is marked as repeated is ωB97X-V's instead, as are its vibrations.", "energies": "Single points on those structures in def2-TZVPD, with no counterpoise correction. ωB97M-V is the main method, and each molecule has the spin that is lowest in it. Open shells are unrestricted, and so is a singlet saddle, pair's complex or molecule with a partly filled d shell, where ωB97X-D3(BJ) finds that lower. Those states were tested for stability only in that functional, from which the others start. The d⁰ molecules of Cr, Ru and Os were tested too, unless a doubt says otherwise, but are taken as open shells only where all four functionals prefer that by 8 kJ/mol or more, since exact exchange favours it. Other singlet molecules are restricted and untested. r²SCAN has no exact exchange, and usually puts barriers too low. Spin–orbit coupling is left out, but for the levels of free O, OH and halogen atoms, which are from separate first-order PBE0 runs in our DFT code.", "CCSD(T)": "On restricted Hartree–Fock orbitals with a frozen core, in def2-TZVPP, plus MP2's change on going to def2-QZVPP. It isn't extrapolated to a complete basis. Transition metals' outer s and p shells, and the d shells of Ga to Br and In to I, are correlated in these valence bases with no counterpoise correction, which overbinds their saddles and complexes (by up to 26 kJ/mol, or 39%, in a few tests in MP2).", "thermal_terms": "Ideal gases at 1 bar, of rigid rotors with unscaled harmonic vibrations, each in one conformer. The entropy of modes under about 100 cm⁻¹ is damped by Grimme's formula. All the methods share these terms.", "rates": "Transition-state theory from the free reactants over each saddle, with Eckart's tunnelling. That is in series with their meeting, as hard spheres 5 Å across, and with the products' parting, by detailed balance with such a meeting (or for a single product, with its falling apart at kT/h). They're forward rates, in the limit of high pressure, with any complex in a steady state. An error of 10 kJ/mol changes one eightfold at 300 °C. The shared entropies' error can be tenfold too, and isn't in the spread."}, "known_errors": ["Against measurements on small molecules, ωB97M-V missed three of our five marks. Its reaction enthalpies are off by 7 kJ/mol on average (8%) in 27 cases with no transition metal, which passed, and by 20 (24%) in 14 with one, which missed. Its 16 rates of abstraction are off threefold on average, which passed. Its 12 other rates are off twentyfold, and their changes between like cases by 106%, which missed. The worst are its only two of transition metals: Ti(NMe2)4 with NH3 is ten million times too slow, for no known reason, and Fe(CO)4 with H2, which changes spin, 20,000 times too fast. Its 20 activation energies are off by 7 kJ/mol (42%), which missed. In that order CCSD(T), which lacks that Ti case, is off by 6%, 16%, elevenfold, eightfold and 21%. Four more cases have no calculated rate. Nearly all the rates are of silanes and germanes, and none is of Mo, W, Ru, Rh or Ir, nor of an exchange between centres, a silylation, an addition to an oxo or a transfer of O.", "In 47 random cases with a rate, most of them small, a separate search from other random starts gave one over ten times higher in 1 (2%), by 300,000 times, and over ten times lower in 2.", "DFT refines only the potential's lowest saddle for a stage, unless that fails. ", "No site's model was checked against a measurement on a surface. So a small difference between two sites may be chance."], "molecules": {"RuO4": {"spin": "singlet", "charges_e": ["Ru +1.07"], "dipole_D": 0.0, "symmetry_number": 12}, "HOSiH2OSiH2OH": {"spin": "singlet", "reacting_bonds": ["H–O 0.97 Å, order 0.93"], "dipole_D": 2.44, "symmetry_number": 1}, "RuO3(OSiH2OSiH2OH)(OH)": {"repeated": "So it was repeated in ωB97X-V, which gave any structure and vibrations here. ", "spin": "singlet", "reacting_bonds": ["Ru–O 1.98 Å, order 0.69", "H–O 0.97 Å, order 0.93"], "charges_e": ["Ru +1.06"], "dipole_D": 1.44, "symmetry_number": 1}}, "the_parted_bond_in_the_product": "H–O 1.91 Å, order 0.00", "reaction_enthalpy_at_298_K_kJ_mol": {"ωB97M-V": 86.3, "PW6B95-D3(BJ)": 80.3, "PBE0-D3(BJ)": 85.3, "r²SCAN-D4": 68.3, "range": "18.0 kJ/mol, 22% of their mean size", "signs": "agree"}, "of_which_zero_point_kJ_mol": 7.4, "reaction_entropy_at_298_K_J_mol_K": -180.3, "ωB97M-V_reaction_free_energy_at_1_bar_kJ_mol": {"100 °C": 153.8, "200 °C": 172.0, "300 °C": 189.9, "400 °C": 207.7}, "paths": [{"whole_spin": "singlet", "tries": 176, "path": "The lowest found. A lower one may exist.", "stages": [{"saddle_between": "the reactants' complex and the product, by descents on the potential, whose saddle is like this one", "imaginary_mode_cm-1": "1068i", "enthalpy_over_the_free_reactants_at_298_K_kJ_mol": {"ωB97M-V": 110.4, "PW6B95-D3(BJ)": 104.8, "PBE0-D3(BJ)": 103.5, "r²SCAN-D4": 86.4, "CCSD(T)": 102.7, "range": "24.0 kJ/mol, 24% of their mean size", "signs": "agree"}, "of_which_zero_point_kJ_mol": -3.5, "entropy_at_298_K_J_mol_K": -182.0, "parting": ["H–O 1.31 Å, order 0.32"], "forming": ["Ru–O 2.20 Å, order 0.53", "H–O 1.12 Å, order 0.60"], "charge_on_the_first_reactants_atoms_e": 0.15, "structure_Å": "Ru 0.00 0.00 0.00; O 0.01 -0.69 -1.50; O -1.06 -0.42 1.39; O 1.38 -0.54 0.73; O 0.18 1.63 -0.16; O -2.13 0.29 -0.46; H -1.96 -0.14 0.77; Si -2.94 -0.53 -1.63; H -2.39 -0.19 -2.96; H -4.38 -0.18 -1.53; O -2.82 -2.15 -1.38; Si -1.71 -3.33 -1.18; H -0.85 -3.44 -2.38; H -2.46 -4.57 -0.90; O -0.68 -2.99 0.06; H -1.03 -3.04 0.96"}]}], "rates": {"°C": [100, 200, 300, 400], "log10_rate_constant_cm3_per_molecule_and_s": {"ωB97M-V": [-31.1, -27.8, -25.6, -24.0], "PW6B95-D3(BJ)": [-30.3, -27.2, -25.1, -23.6], "PBE0-D3(BJ)": [-30.1, -27.0, -25.0, -23.5], "r²SCAN-D4": [-27.8, -25.2, -23.4, -22.2], "range": [3.3, 2.6, 2.2, 1.8]}, "ωB97M-V_log10_chance_per_collision": [-21.5, -18.3, -16.1, -14.6], "ωB97M-V_limited_at_300_°C_by": "a saddle", "ωB97M-V_tunnelling_factor_at_the_highest_saddle": [2.1, 1.6, 1.4, 1.3]}, "doubts": ["Some of these results are doubtful; see the notes after them."], "notes_on_the_results": {"doubts": ["In the product the new group has bent back and binds the metal again (Ru–O 2.79 Å, order 0.14), which lowers its enthalpy and entropy. A surface may not allow that, unless it's by a neighbouring group of the site itself.", "The proton passes straight from the first OH. ", "In ωB97X-D3(BJ) RuO3(OSiH2OSiH2OH)(OH) has a singlet form at least 91 kJ/mol lower, in which a new O–O bond has formed, so it may not last.", "RuO3(OSiH2OSiH2OH)(OH) also has a triplet, whose energy over the closed shell in kJ/mol is -12 in ωB97M-V, +3 in PW6B95-D3(BJ), +4 in PBE0-D3(BJ), +48 in r²SCAN-D4. Exact exchange favours such states, and the functionals don't all clearly prefer it, so every method's values are for the closed shell."]}, "run_times": ["search over shapes, conformers and spins, with the learned potential OrbMol-v2, 3 runs (5 to 16 atoms): 20 to 174 s each on 4 vCPUs (AMD EPYC, Intel Xeon).", "ωB97X-D3(BJ) relaxations and vibrations, and single points in four functionals, in PySCF, 3 runs (5 to 11 atoms): 175 to 1,691 s each on 8 vCPUs (AMD EPYC).", "ωB97X-D3(BJ) relaxations and vibrations, and single points in four functionals, in PySCF, 4 runs (16 atoms): 2,624 to 7,949 s each on 16 vCPUs (AMD EPYC, Intel Xeon).", "search for a reaction's path, with the learned potential OrbMol-v2, 2 runs (16 atoms): 407 to 431 s each on 16 vCPUs (AMD EPYC).", "ωB97X-D3(BJ) saddle search and vibrations, and single points in four functionals, in PySCF (16 atoms): 1,347 s on 16 vCPUs (Intel Xeon).", "CCSD(T) in a triple-zeta basis, and MP2 in that and a quadruple-zeta one, in PySCF, 2 runs (16 atoms): 275 to 9,977 s each on 32 vCPUs (AMD EPYC).", "CCSD(T) in a triple-zeta basis, and MP2 in that and a quadruple-zeta one, in PySCF, 2 runs (5 to 11 atoms): 329 to 599 s each on 8 vCPUs (AMD EPYC).", "ωB97X-V relaxations and vibrations, and single points in four functionals, in PySCF (16 atoms): 2,503 s on 32 vCPUs (Intel Xeon)."]}